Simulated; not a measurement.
{"material": "I4₁/amd In₂S₃(001) on I-42m Cu₂CdSnS₄(001)", "family": "junctions of semiconductors and insulators", "design": {"substrate": "Cu2CdSnS4", "film": "In2S3", "fit": 1}, "method": "One abrupt interface between two stoichiometric slabs in vacuum, at 0 K, with the film strained to the substrate. Indices are on the axes of each space group's standard setting. Each crystal was relaxed beforehand in r²SCAN+rVV10 in VASP. The learned potential PET-MAD ranked its faces and endings, and with D3 chose the arrangement, and but for magnetic metals and some other magnets set the film's thinning and inner displacements and each slab's far face, which DFT holds as they are. r²SCAN+rVV10 in our DFT code (PAW, 480 eV, dipole correction) relaxed up to 6 Å on each side of the interface, and the same atoms of each slab alone, for up to three pairs of endings. The values are those of the pair with the highest work of separation less the cost of its two cuts, which is the potential's less what the bare slabs gain in DFT. Band edges are those of the unstrained bulk crystals in HSE06, plus any spin–orbit shift from r²SCAN in VASP, lined up by the atoms' potentials in each slab's middle, and followed to the interface along any field there.", "check_against_measurements": {"summary": "The valence offsets were compared with published measurements on 103 pairs, whatever face was measured, and the conduction offsets on 40, many of them derived from measured gaps. They were 0.91 and 0.93 eV off (root mean square). Half of the valence offsets were within 0.38 eV, but 19 missed by over 1 eV, and the worst by 3.9 eV. Sorted afterwards, those with a face that is said to be made neutral by a partly filled plane, or with a warning of a field, did no better than predicting no change, and those with a gap of over 6 eV were about 1.2 eV off. The work and the dipole are unchecked. About a fifth of the library was added after this comparison: most of its magnets, ordered alloys and semimetals, every crystal of over 24 atoms, and those with Pr, Nd or a noble gas.", "properties": {"valence offset": {"bar": "missed, with a mean error in a change of 0.92 eV, against a bar of 0.35 and 1.76 for predicting no change", "least_change_taken_as_resolved": "0.95 eV"}, "conduction offset": {"bar": "missed, with a mean error in a change of 0.70 eV, against a bar of 0.35 and 1.42 for predicting no change", "least_change_taken_as_resolved": "0.95 eV"}}}, "warnings": ["Only those faces of In₂S₃ that have small cells were tried, so it may have one of lower energy.", "Nothing tests how far the two crystals would react in time, or whether this interface could be grown. Other faces, endings or oxygen contents can give very different values."], "caution": "Some of these results are doubtful; see the notes after them.", "substrate": {"formula": "Cu2CdSnS4", "space_group": "I-42m", "lattice_lengths_A": [5.559, 5.559, 10.857], "face": "(001)", "cells_in_the_ending": 1, "outer_planes_before_relaxing": "Cu, S₂ at 1.2 Å, CdSn at 2.7 Å (the cut goes through a plane of Cu₂, and leaves it partly filled, with Cu)", "on_the_relaxed_bare_face": "each element's outermost atom lies at a depth of 0.0 Å for Cu, 0.1 Å for S, 1.6 Å for Cd and 1.6 Å for Sn", "hse06_gap_eV": 1.07, "r2scan_rvv10_gap_without_spin_orbit_coupling_eV": 0.29, "spin_orbit_coupling_included": true, "bare_ionisation_energy_eV": 5.6, "bare_electron_affinity_eV": 4.53}, "film": {"formula": "In2S3", "space_group": "I4_1/amd", "lattice_lengths_A": [7.643, 7.643, 32.488], "face": "(001)", "cells_in_the_ending": 1, "outer_planes_before_relaxing": "In₂S₄, In at 1.3 Å, In₂S₄ at 2.8 Å", "on_the_relaxed_bare_face": "each element's outermost atom lies at a depth of 0.0 Å for S and 0.5 Å for In", "note": "The lattice lengths are the unstrained crystal's, and the bare levels the strained film's.", "hse06_gap_eV": 1.93, "r2scan_rvv10_gap_without_spin_orbit_coupling_eV": 1.45, "spin_orbit_coupling_included": true, "bare_ionisation_energy_eV": 6.69, "bare_electron_affinity_eV": 4.76}, "fit": "1 cell of In₂S₃(001) on 2 of Cu₂CdSnS₄(001), with [010] along [110], in 61.8 Å² and 140 atoms; the film is strained by +2.9% and +2.9% in the plane and −3.6% along its normal", "values": {"valence_offset_eV": -0.9, "conduction_offset_eV": -0.04, "work_of_separation_J_per_m2": 0.61, "shortest_distance_across_A": 2.4, "interface_dipole_eV": 0.2, "alignment": "between types I and II, as the two conduction edges are nearly level"}, "standard_errors": {}, "definitions": {"valence_offset_eV": "The film's valence edge less the substrate's.", "conduction_offset_eV": "The film's conduction edge less the substrate's.", "work_of_separation_J_per_m2": "The energy to part the interface into two relaxed slabs, with the film still strained.", "shortest_distance_across_A": "The shortest distance between an atom of the substrate and one of the film.", "interface_dipole_eV": "How far joining raises the film's levels against the substrate's, from where a common vacuum level puts them."}, "search": ["the learned potential PET-MAD, with D3's dispersion, relaxed 32 placings, and has a work of separation of 0.61 J/m² for this one", "Cu₂CdSnS₄ ends, before relaxing and in one cell of its face, in Cu, S₂ at 1.2 Å, CdSn at 2.7 Å (the cut goes through a plane of Cu₂, and leaves it partly filled, with Cu)", "In₂S₃ ends, before relaxing and in one cell of its face, in In₂S₄, In at 1.3 Å, In₂S₄ at 2.8 Å"], "other_endings": [], "bonding": "shortest distance across 2.40 Å (S–Cu, the film's atom first); contacts within 1.17 times their covalent radii and 0.7 Å of both atoms' shortest: S–Cu 4.9 per nm² at 2.40–2.73 Å, In–S 3.2 per nm² at 2.72–2.73 Å, In–Cu 3.2 per nm² at 3.14–3.17 Å", "structure": {"cell_A": [[5.559, 5.559, 0.0], [-5.559, 5.559, 0.0], [0.0, 0.0, 61.44]], "symbols": "Cu S S Cd Sn S S Cu Cu S S Cd Sn S S Cu Cu S S Cd Sn S S Cu Cu S S Cd Sn S S Cu Cu S S Cd Sn S S Cu Cu S S Cd Sn S S Cu Cu S S Cd Sn S S Cu Cu S S Cd Sn S S Cu Cu S S Cd Sn S S Cu Cu S S Cd Sn S S Cu S S In In S S In S S In In S S In S S In In S S S S In In S S In S S In In S S In S S In In S S S S In In S S In S S In In S S In S S In In S S", "substrate_atoms": 80, "positions_from_the_learned_potential_A": [[0.0, 8.34, 6.56], [-1.55, 6.9, 6.64], [1.57, 4.21, 6.64], [-5.56, 5.56, 8.15], [-2.78, 8.34, 8.18], [-4.12, 6.99, 9.7], [-1.43, 9.68, 9.7], [2.78, 5.55, 10.87], [0.0, 8.33, 10.88], [1.34, 4.22, 12.07], [-1.34, 6.9, 12.07], [2.78, 2.78, 13.59], [5.56, 5.56, 13.59], [4.22, 4.22, 15.11], [1.34, 1.34, 15.11], [-0.0, 8.34, 16.31], [2.78, 5.56, 16.31], [-1.44, 7.0, 17.5], [1.44, 4.12, 17.5], [-0.0, 11.12, 19.02], [2.78, 2.78, 19.02], [1.44, 1.44, 20.54], [4.12, 4.12, 20.54], [2.78, 5.56, 21.74], [-0.0, 8.34, 21.74], [1.34, 4.22, 22.93], [-1.34, 6.9, 22.93], [-2.78, 8.34, 24.45], [5.56, 5.56, 24.45], [4.22, 4.22, 25.97], [1.34, 1.34, 25.97], [-0.0, 8.34, 27.19], [2.78, 5.56, 27.17], [-1.49, 7.03, 28.35], [1.41, 4.13, 28.32], [-5.42, 5.66, 29.84], [2.66, 2.75, 29.89], [1.43, 1.46, 31.47], [4.04, 4.27, 31.21], [-0.0, 2.78, 32.73], [0.0, 2.79, 6.56], [4.01, 6.9, 6.64], [-3.99, 4.21, 6.64], [0.0, 5.56, 8.15], [-2.78, 2.78, 8.18], [1.44, 6.99, 9.7], [-1.43, 4.12, 9.7], [-2.77, 5.55, 10.87], [0.0, 2.77, 10.88], [-4.22, 4.22, 12.07], [-1.34, 1.34, 12.07], [2.78, 8.34, 13.59], [-0.0, 5.56, 13.59], [-1.34, 4.22, 15.11], [1.34, 6.9, 15.11], [-0.0, 2.78, 16.31], [-2.78, 5.56, 16.31], [-1.44, 1.44, 17.5], [-4.12, 4.12, 17.5], [-0.0, 5.56, 19.02], [2.78, 8.34, 19.02], [1.44, 7.0, 20.54], [-1.44, 4.12, 20.54], [-2.78, 5.56, 21.74], [-0.0, 2.78, 21.74], [-4.22, 4.22, 22.93], [-1.34, 1.34, 22.93], [2.78, 8.34, 24.45], [-0.0, 5.56, 24.45], [-1.34, 4.22, 25.97], [1.34, 6.9, 25.97], [0.0, 2.78, 27.15], [-2.79, 5.55, 27.17], [-1.42, 1.43, 28.33], [-4.09, 4.09, 28.36], [-0.15, 5.46, 29.83], [-2.67, 2.8, 29.9], [1.54, 6.8, 31.21], [-1.43, 4.1, 31.47], [-0.01, 8.28, 31.44], [4.0, 6.76, 54.88], [1.57, 4.34, 54.88], [1.4, 6.94, 54.38], [-1.39, 9.73, 54.38], [-1.22, 7.1, 54.57], [1.24, 9.56, 54.57], [0.01, 2.77, 53.65], [1.29, 7.05, 51.88], [-1.28, 9.62, 51.88], [-1.44, 6.88, 52.07], [-4.11, 4.22, 52.07], [-4.12, 6.9, 52.11], [-1.43, 4.21, 52.11], [2.79, 5.55, 50.63], [-1.47, 6.85, 49.54], [-4.07, 4.25, 49.54], [-4.04, 6.83, 49.46], [-1.5, 4.28, 49.46], [-1.24, 1.52, 49.38], [1.26, 4.02, 49.38], [1.25, 1.52, 46.89], [-1.24, 4.03, 46.89], [4.06, 6.82, 46.81], [1.51, 4.28, 46.81], [1.48, 6.86, 46.72], [4.08, 4.25, 46.72], [-2.78, 5.55, 45.64], [4.11, 6.88, 44.2], [1.46, 4.23, 44.2], [1.39, 6.94, 44.22], [-1.38, 9.72, 44.22], [-1.33, 7.01, 44.23], [1.34, 9.66, 44.23], [0.0, 2.78, 42.8], [1.3, 7.03, 41.71], [-1.29, 9.63, 41.71], [-1.27, 7.06, 41.63], [1.28, 9.6, 41.62], [-4.02, 6.81, 41.54], [-1.53, 4.3, 41.54], [-1.52, 6.8, 39.05], [-4.02, 4.31, 39.06], [1.28, 1.5, 38.98], [-1.27, 4.05, 38.97], [-1.29, 1.47, 38.89], [1.31, 4.08, 38.89], [0.01, 8.33, 37.82], [1.36, 1.44, 36.34], [-1.35, 4.1, 36.34], [-1.31, 1.41, 36.4], [1.33, 4.13, 36.39], [1.51, 6.85, 36.48], [4.06, 4.25, 36.48], [-2.78, 5.55, 34.82], [4.09, 6.82, 33.88], [1.48, 4.29, 33.87], [1.43, 6.98, 33.95], [-1.42, 9.69, 33.95], [-1.2, 7.09, 33.6], [1.21, 9.58, 33.6]], "relaxed_positions_A": [[0.0, 8.34, 6.56], [-1.55, 6.9, 6.64], [1.57, 4.21, 6.64], [-5.56, 5.56, 8.15], [-2.78, 8.34, 8.18], [-4.12, 6.99, 9.7], [-1.43, 9.68, 9.7], [2.78, 5.55, 10.87], [0.0, 8.33, 10.88], [1.34, 4.22, 12.07], [-1.34, 6.9, 12.07], [2.78, 2.78, 13.59], [5.56, 5.56, 13.59], [4.22, 4.22, 15.11], [1.34, 1.34, 15.11], [0.0, 8.34, 16.31], [2.78, 5.56, 16.31], [-1.44, 7.0, 17.5], [1.44, 4.12, 17.5], [0.0, 11.12, 19.02], [2.78, 2.78, 19.02], [1.44, 1.44, 20.54], [4.12, 4.12, 20.54], [2.78, 5.56, 21.74], [0.0, 8.34, 21.74], [1.34, 4.22, 22.93], [-1.34, 6.9, 22.93], [-2.78, 8.34, 24.45], [5.56, 5.56, 24.45], [4.22, 4.22, 25.97], [1.34, 1.34, 25.97], [-0.0, 8.34, 27.18], [2.78, 5.56, 27.16], [-1.49, 7.03, 28.36], [1.41, 4.14, 28.33], [-5.42, 5.66, 29.83], [2.65, 2.74, 29.89], [1.43, 1.44, 31.49], [4.04, 4.27, 31.21], [0.0, 2.78, 32.73], [0.0, 2.79, 6.56], [4.01, 6.9, 6.64], [-3.99, 4.21, 6.64], [0.0, 5.56, 8.15], [-2.78, 2.78, 8.18], [1.44, 6.99, 9.7], [-1.43, 4.12, 9.7], [-2.77, 5.55, 10.87], [0.0, 2.77, 10.88], [-4.22, 4.22, 12.07], [-1.34, 1.34, 12.07], [2.78, 8.34, 13.59], [0.0, 5.56, 13.59], [-1.34, 4.22, 15.11], [1.34, 6.9, 15.11], [0.0, 2.78, 16.31], [-2.78, 5.56, 16.31], [-1.44, 1.44, 17.5], [-4.12, 4.12, 17.5], [0.0, 5.56, 19.02], [2.78, 8.34, 19.02], [1.44, 7.0, 20.54], [-1.44, 4.12, 20.54], [-2.78, 5.56, 21.74], [0.0, 2.78, 21.74], [-4.22, 4.22, 22.93], [-1.34, 1.34, 22.93], [2.78, 8.34, 24.45], [0.0, 5.56, 24.45], [-1.34, 4.22, 25.97], [1.34, 6.9, 25.97], [-0.0, 2.78, 27.14], [-2.78, 5.56, 27.16], [-1.41, 1.43, 28.33], [-4.08, 4.09, 28.36], [-0.15, 5.46, 29.83], [-2.66, 2.81, 29.89], [1.55, 6.8, 31.21], [-1.43, 4.11, 31.49], [-0.01, 8.28, 31.48], [4.0, 6.77, 54.9], [1.57, 4.34, 54.9], [1.4, 6.94, 54.41], [-1.39, 9.73, 54.4], [-1.22, 7.11, 54.59], [1.24, 9.56, 54.59], [0.01, 2.78, 53.67], [1.29, 7.05, 51.9], [-1.28, 9.62, 51.9], [-1.44, 6.88, 52.09], [-4.11, 4.22, 52.09], [-4.12, 6.9, 52.13], [-1.43, 4.21, 52.13], [2.79, 5.55, 50.65], [-1.47, 6.85, 49.57], [-4.07, 4.25, 49.57], [-4.04, 6.83, 49.48], [-1.5, 4.28, 49.48], [-1.24, 1.52, 49.4], [1.26, 4.02, 49.4], [1.25, 1.53, 46.91], [-1.24, 4.03, 46.91], [4.06, 6.82, 46.83], [1.51, 4.28, 46.83], [1.48, 6.86, 46.75], [4.08, 4.25, 46.75], [-2.78, 5.55, 45.67], [4.11, 6.88, 44.22], [1.45, 4.23, 44.23], [1.39, 6.94, 44.24], [-1.38, 9.72, 44.24], [-1.33, 7.01, 44.26], [1.34, 9.66, 44.26], [0.0, 2.78, 42.82], [1.3, 7.03, 41.74], [-1.29, 9.64, 41.73], [-1.27, 7.06, 41.65], [1.28, 9.6, 41.65], [-4.03, 6.81, 41.57], [-1.53, 4.3, 41.57], [-1.52, 6.8, 39.08], [-4.02, 4.31, 39.08], [1.28, 1.5, 39.0], [-1.27, 4.05, 39.0], [-1.3, 1.47, 38.92], [1.31, 4.08, 38.91], [0.01, 8.34, 37.82], [1.36, 1.44, 36.36], [-1.35, 4.11, 36.36], [-1.32, 1.41, 36.41], [1.33, 4.14, 36.41], [1.51, 6.85, 36.49], [4.06, 4.26, 36.49], [-2.77, 5.55, 34.82], [4.1, 6.83, 33.89], [1.47, 4.28, 33.89], [1.45, 6.97, 33.93], [-1.43, 9.71, 33.93], [-1.19, 7.09, 33.63], [1.2, 9.58, 33.63]], "largest_force_eV_per_A": 0.05}, "notes_on_the_results": {"known_limit": "Our DFT code often warns that a k-mesh, which is shifted off Γ, lacks the crystal's symmetry. For 107 bulk crystals with that warning, the HSE06 gaps were within 0.1 eV of VASP's. Its effect on the slabs is untested. ", "warnings": ["Cu₂CdSnS₄'s bare levels, and so the dipole, are those of its partly filled plane, and may be far from a real surface's. So may the line-up, where the crystals hardly bond."]}, "run_times": ["structure search with the learned potential PET-MAD and D3 (140 atoms): 193 s on 16 vCPUs (Intel Xeon).", "r²SCAN+rVV10 potentials and edges of a bulk crystal in our DFT code, 2 runs (8 to 40 atoms): 5 to 16 s each on 16 vCPUs (AMD EPYC).", "HSE06 band edges of a bulk crystal in our DFT code (8 atoms): 10 s on 16 vCPUs (AMD EPYC).", "HSE06 band edges of a bulk crystal in our DFT code (40 atoms): 16 s on 60 vCPUs (AMD EPYC).", "r²SCAN+rVV10 relaxation of a slab in our DFT code, 3 runs (60 to 140 atoms): 48 to 246 s each on 16 vCPUs (Intel Xeon).", "r²SCAN+rVV10 single point of a slab in our DFT code, 3 runs (60 to 140 atoms): 99 to 426 s each on 16 vCPUs (Intel Xeon)."]}